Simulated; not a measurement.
{"series": "Local modes of Mn_Ga–S_N in wurtzite GaN, by charge", "what_changes": "the charge", "about": "These values are gathered from the members' own records, and the series may have further members that aren't given here. A pair of members is compared in the methods that have both. The methods disagree on it if two put it in opposite orders, each by more than any stated margin, and it's otherwise too close to tell if one is within that margin. Signs are counted likewise. A percentage is null where the mean size is within the margin. Agreement between methods doesn't show that they're right.", "quantities": [{"quantity": "the harmonic wavenumber of the highest local vibrational mode of the defect's light atoms and their neighbours, in cm⁻¹", "methods_and_checks": ["Plane-wave PAW DFT in VASP, by finite displacements, in cells of 64 to 224 sites. Each method relaxes the defect itself, on one fixed lattice. A mode counts as local only outside the host's phonon bands, so a defect with none may still vibrate faster than one whose mode lies in a gap between them. Another method's value is for the mode that is highest in r²SCAN, though it may not be that method's own highest. It's r²SCAN's value times their ratio, which may be from a smaller cell or fewer k-points. A small v is a vacancy. For modes of heavier atoms, r²SCAN passed a check against 45 measured lines in semiconductors, with none in an oxide. It found no mode for one. Its harmonic values of the rest were 2.0% off on average and 9% at worst, and its changes between defects in one host were 8% off, with the right sign in 269 of the 270 that were over 3%. HSE06 was about 2% off, and PBEsol and RPBE 3 to 4% too low."], "members": [{"member": "0", "note": "In r²SCAN it lies in the gap between the host's phonon bands, from 342 to 538 cm⁻¹. The light atom with the largest share is S (75%), which is nearest to Ga at 2.23 Å and Ga at 2.23 Å.", "r²SCAN": 413.0, "HSE06": 412.0, "PBEsol": 397.0, "RPBE": 405.0}, {"member": "+1", "note": "In r²SCAN it lies in the gap between the host's phonon bands, from 342 to 538 cm⁻¹. The light atom with the largest share is S (75%), which is nearest to Ga at 2.24 Å and Ga at 2.24 Å.", "r²SCAN": 406.0, "HSE06": 405.0, "PBEsol": 392.0, "RPBE": 400.0}], "agreement": {"margin": 10.0, "all methods": {"on_each_member's_sign": {"agree": 2, "disagree": 0}, "on_each_pair's_order": {"agree": 0, "disagree": 0, "too_close_to_tell": 1}}, "HSE06 against r²SCAN": {"on_each_member's_sign": {"agree": 2, "disagree": 0}, "on_each_pair's_order": {"agree": 0, "disagree": 0, "too_close_to_tell": 1}, "mean_difference": -1.0, "mean_absolute_difference_as_percent_of_the_mean_size": 0.2, "mean_absolute_difference_in_changes_between_members_as_percent_of_their_mean_size": null}, "PBEsol against r²SCAN": {"on_each_member's_sign": {"agree": 2, "disagree": 0}, "on_each_pair's_order": {"agree": 0, "disagree": 0, "too_close_to_tell": 1}, "mean_difference": -15.0, "mean_absolute_difference_as_percent_of_the_mean_size": 3.7, "mean_absolute_difference_in_changes_between_members_as_percent_of_their_mean_size": null}, "RPBE against r²SCAN": {"on_each_member's_sign": {"agree": 2, "disagree": 0}, "on_each_pair's_order": {"agree": 0, "disagree": 0, "too_close_to_tell": 1}, "mean_difference": -7.0, "mean_absolute_difference_as_percent_of_the_mean_size": 1.7, "mean_absolute_difference_in_changes_between_members_as_percent_of_their_mean_size": null}}}]}